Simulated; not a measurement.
{"material": "P4₂/mnm MnO₂(110) on F-43m CdSe(110)", "family": "junctions of semiconductors and insulators", "design": {"substrate": "CdSe F-43m", "film": "MnO2", "fit": 1}, "method": "One abrupt interface between two stoichiometric slabs in vacuum, at 0 K, with the film strained to the substrate. Indices are on the axes of each space group's standard setting. Each crystal was relaxed beforehand in r²SCAN+rVV10 in VASP. The learned potential PET-MAD ranked its faces and endings, and with D3 chose the arrangement, and but for magnetic metals and some other magnets set the film's thinning and inner displacements and each slab's far face, which DFT holds as they are. r²SCAN+rVV10 in our DFT code (PAW, 480 eV, dipole correction) relaxed up to 6 Å on each side of the interface, and the same atoms of each slab alone, for up to three pairs of endings. The values are those of the pair with the highest work of separation less the cost of its two cuts, which is the potential's less what the bare slabs gain in DFT. Band edges are those of the unstrained bulk crystals in HSE06, plus any spin–orbit shift from r²SCAN in VASP, lined up by the atoms' potentials in each slab's middle, and followed to the interface along any field there.", "check_against_measurements": {"summary": "The valence offsets were compared with published measurements on 103 pairs, whatever face was measured, and the conduction offsets on 40, many of them derived from measured gaps. They were 0.91 and 0.93 eV off (root mean square). Half of the valence offsets were within 0.38 eV, but 19 missed by over 1 eV, and the worst by 3.9 eV. Sorted afterwards, those with a face that is said to be made neutral by a partly filled plane, or with a warning of a field, did no better than predicting no change, and those with a gap of over 6 eV were about 1.2 eV off. The work and the dipole are unchecked. About a fifth of the library was added after this comparison: most of its magnets, ordered alloys and semimetals, every crystal of over 24 atoms, and those with Pr, Nd or a noble gas.", "properties": {"valence offset": {"bar": "missed, with a mean error in a change of 0.92 eV, against a bar of 0.35 and 1.76 for predicting no change", "least_change_taken_as_resolved": "0.95 eV"}, "conduction offset": {"bar": "missed, with a mean error in a change of 0.70 eV, against a bar of 0.35 and 1.42 for predicting no change", "least_change_taken_as_resolved": "0.95 eV"}}}, "known_limit": "Our DFT code often warns that a k-mesh, which is shifted off Γ, lacks the crystal's symmetry. For 107 bulk crystals with that warning, the HSE06 gaps were within 0.1 eV of VASP's. Its effect on the slabs is untested.", "warnings": ["HSE06 can miss a magnet's gap by over 1 eV. It makes those of iron(III)'s and chromium(III)'s oxides too wide, and those of manganese(II)'s compounds too narrow.", "Nothing tests how far the two crystals would react in time, or whether this interface could be grown. Other faces, endings or oxygen contents can give very different values."], "caution": "Some of these results are doubtful; see the notes after them.", "substrate": {"formula": "CdSe", "space_group": "F-43m", "lattice_lengths_A": [6.111, 6.111, 6.111], "face": "(110)", "cells_in_the_ending": 1, "outer_planes_before_relaxing": "CdSe, CdSe at 2.2 Å", "on_the_relaxed_bare_face": "each element's outermost atom lies at a depth of 0.0 Å for Se and 0.7 Å for Cd", "hse06_gap_eV": 1.39, "r2scan_rvv10_gap_without_spin_orbit_coupling_eV": 1.01, "spin_orbit_coupling_included": true, "bare_ionisation_energy_eV": 6.18, "bare_electron_affinity_eV": 4.79}, "film": {"formula": "MnO2", "space_group": "P4_2/mnm", "lattice_lengths_A": [4.381, 4.381, 2.862], "face": "(110)", "cells_in_the_ending": 1, "outer_planes_before_relaxing": "O, Mn₂O₂ at 1.2 Å, O at 2.4 Å", "on_the_relaxed_bare_face": "each element's outermost atom lies at a depth of 0.0 Å for O and 1.1 Å for Mn", "space_group_note": "The group is that without the spins. The cell was relaxed in a magnetic order of lower symmetry.", "note": "The lattice lengths are the unstrained crystal's, and the bare levels the strained film's.", "hse06_gap_eV": 1.77, "r2scan_rvv10_gap_without_spin_orbit_coupling_eV": 0.38, "spin_orbit_coupling_included": false, "bare_ionisation_energy_eV": 8.59, "bare_electron_affinity_eV": 6.81}, "fit": "3 cells of MnO₂(110) on 2 of CdSe(110), with [1-10] along [001], in 52.8 Å² and 170 atoms; the film is strained by +0.6% and −1.4% in the plane and +0.0% along its normal", "values": {"valence_offset_eV": -1.1, "conduction_offset_eV": -0.72, "work_of_separation_J_per_m2": 1.14, "shortest_distance_across_A": 2.2, "interface_dipole_eV": 1.3, "alignment": "staggered (type II), with the lower conduction edge in MnO₂ and the higher valence edge in CdSe"}, "standard_errors": {}, "definitions": {"valence_offset_eV": "The film's valence edge less the substrate's.", "conduction_offset_eV": "The film's conduction edge less the substrate's.", "work_of_separation_J_per_m2": "The energy to part the interface into two relaxed slabs, with the film still strained.", "shortest_distance_across_A": "The shortest distance between an atom of the substrate and one of the film.", "interface_dipole_eV": "How far joining raises the film's levels against the substrate's, from where a common vacuum level puts them."}, "search": ["the learned potential PET-MAD, with D3's dispersion, relaxed 32 placings, and has a work of separation of 0.83 J/m² for this one", "CdSe ends, before relaxing and in one cell of its face, in CdSe, CdSe at 2.2 Å", "MnO₂ ends, before relaxing and in one cell of its face, in O, Mn₂O₂ at 1.2 Å, O at 2.4 Å", "the potential has no spin, and was given Ge in place of Mn"], "other_endings": [], "bonding": "shortest distance across 2.20 Å (O–Cd, the film's atom first); contacts within 1.17 times their covalent radii and 0.7 Å of both atoms' shortest: O–Cd 5.7 per nm² at 2.20–2.40 Å, Mn–Se 3.8 per nm² at 2.67 Å, Mn–Cd 1.9 per nm² at 3.00 Å", "magnetism": ["bulk MnO₂ is antiferromagnetic, with 2.7 µB on Mn, which came lowest from 7 collinear starts in VASP's r²SCAN before it was relaxed, by 5 meV for each magnetic atom; longer and non-collinear orders weren't tried, and the real crystal's may differ", "in our DFT code's spheres, which differ from VASP's, its magnetic atoms nearest the interface have 2.3 to 2.6 µB on Mn, against 2.3 to 2.4 µB on Mn at the bare face; inside the slab they have 2.4 µB on Mn", "MnO₂'s cells are counted as magnetic ones, and its slab's moments needn't cancel", "with spins started as in the bulk, the joined cell has −0.2 µB, and its parts −0.4"], "moments_of_the_structures_atoms_bohr_magnetons": [0.0, 0.0, 0.0, 0.0, 0.0, 0.0, 0.0, 0.0, 0.0, 0.0, 0.0, 0.0, 0.0, 0.0, 0.0, 0.0, 0.0, 0.01, 0.0, 0.01, 0.01, 0.11, 0.0, 0.0, 0.0, 0.0, 0.0, 0.0, 0.0, 0.0, 0.0, 0.0, 0.0, 0.0, 0.0, 0.0, 0.0, 0.0, 0.0, 0.01, 0.0, 0.01, 0.0, 0.11, 0.13, 2.32, -2.42, -0.03, -0.03, 0.02, 0.01, 2.32, -2.4, -0.01, -0.01, 0.05, 0.05, 2.38, -2.39, -0.05, -0.05, 0.04, 0.04, 2.38, -2.39, -0.04, -0.04, 0.04, 0.04, 2.38, -2.39, -0.04, -0.04, 0.04, 0.04, 2.34, -2.4, -0.03, -0.03, -0.01, 0.04, 2.39, -2.28, -0.04, -0.04, 0.05, 0.13, 2.32, -2.42, -0.03, -0.03, 0.02, 0.01, 2.32, -2.4, -0.01, -0.01, 0.05, 0.05, 2.38, -2.39, -0.05, -0.05, 0.04, 0.04, 2.38, -2.39, -0.04, -0.04, 0.04, 0.04, 2.38, -2.39, -0.04, -0.04, 0.04, 0.05, 2.34, -2.39, -0.03, -0.03, 0.03, 0.04, 2.39, -2.56, -0.04, -0.04, 0.1, 0.13, 2.32, -2.42, -0.03, -0.03, 0.02, 0.01, 2.32, -2.4, -0.01, -0.01, 0.05, 0.05, 2.38, -2.39, -0.05, -0.05, 0.04, 0.04, 2.38, -2.39, -0.04, -0.04, 0.04, 0.04, 2.38, -2.39, -0.04, -0.04, 0.04, 0.05, 2.37, -2.39, -0.03, -0.03, 0.03, 0.04, 2.4, -2.56, -0.06, -0.04, 0.1], "structure": {"cell_A": [[0.0, 6.111, 0.0], [-8.642, 0.0, 0.0], [0.0, 0.0, 57.6]], "symbols": "Cd Se Cd Se Cd Se Cd Se Cd Se Cd Se Cd Se Cd Se Cd Se Cd Se Cd Se Cd Se Cd Se Cd Se Cd Se Cd Se Cd Se Cd Se Cd Se Cd Se Cd Se Cd Se O Mn Mn O O O O Mn Mn O O O O Mn Mn O O O O Mn Mn O O O O Mn Mn O O O O Mn Mn O O O O Mn Mn O O O O Mn Mn O O O O Mn Mn O O O O Mn Mn O O O O Mn Mn O O O O Mn Mn O O O O Mn Mn O O O O Mn Mn O O O O Mn Mn O O O O Mn Mn O O O O Mn Mn O O O O Mn Mn O O O O Mn Mn O O O O Mn Mn O O O O Mn Mn O O O", "substrate_atoms": 44, "positions_from_the_learned_potential_A": [[-4.32, 0.48, 7.36], [-2.15, 1.69, 6.63], [-2.16, 3.07, 8.85], [-4.32, 4.6, 9.02], [-4.32, 0.04, 11.18], [-2.16, 1.57, 11.09], [-2.16, 3.06, 13.28], [-4.32, 4.58, 13.28], [-4.32, 0.0, 15.44], [-2.16, 1.53, 15.44], [-2.16, 3.06, 17.6], [-4.32, 4.58, 17.6], [-4.32, 0.0, 19.76], [-2.16, 1.53, 19.76], [-2.16, 3.06, 21.92], [-4.32, 4.58, 21.92], [-4.32, 6.11, 24.07], [-2.2, 1.56, 24.11], [-2.17, 3.08, 26.34], [-4.34, 4.57, 26.2], [-4.33, 0.18, 28.19], [-1.99, 1.48, 28.4], [-8.64, 0.48, 7.36], [-6.48, 1.69, 6.63], [-6.48, 3.07, 8.85], [-8.64, 4.6, 9.02], [-8.64, 0.04, 11.18], [-6.48, 1.57, 11.09], [-6.48, 3.06, 13.28], [0.0, 4.58, 13.28], [0.0, 0.0, 15.44], [-6.48, 1.53, 15.44], [-6.48, 3.06, 17.6], [0.0, 4.58, 17.6], [0.0, 0.0, 19.76], [-6.48, 1.53, 19.76], [-6.48, 3.06, 21.92], [0.0, 4.58, 21.92], [-0.0, 0.12, 24.0], [-6.45, 1.56, 24.11], [-6.51, 3.07, 26.33], [-0.01, 4.5, 26.0], [-0.0, 5.83, 28.19], [-6.66, 1.49, 28.4], [-4.35, 4.76, 50.97], [-2.91, 4.76, 49.9], [-4.34, 1.7, 49.57], [-2.9, 2.84, 49.88], [-2.9, 0.57, 49.87], [-4.34, 4.76, 48.53], [-4.34, 1.71, 47.78], [-2.9, 1.7, 46.54], [-4.35, 4.76, 46.66], [-2.91, 5.96, 46.6], [-2.9, 3.55, 46.6], [-4.34, 1.7, 45.38], [-4.34, 4.76, 44.71], [-2.9, 4.76, 43.5], [-4.34, 1.71, 43.5], [-2.9, 2.9, 43.5], [-2.9, 0.51, 43.5], [-4.34, 4.76, 42.28], [-4.34, 1.71, 41.61], [-2.9, 1.71, 40.4], [-4.34, 4.76, 40.4], [-2.9, 5.96, 40.4], [-2.9, 3.56, 40.4], [-4.34, 1.7, 39.18], [-4.34, 4.76, 38.52], [-2.9, 4.76, 37.3], [-4.34, 1.71, 37.3], [-2.9, 2.9, 37.3], [-2.9, 0.51, 37.3], [-4.34, 4.76, 36.09], [-4.34, 1.71, 35.42], [-2.88, 1.71, 34.26], [-4.34, 4.76, 34.18], [-2.9, 5.96, 34.18], [-2.9, 3.56, 34.2], [-4.34, 1.72, 33.08], [-4.34, 4.74, 32.28], [-2.9, 4.76, 31.0], [-4.34, 1.72, 31.34], [-2.95, 2.87, 31.02], [-2.96, 0.54, 31.09], [-4.35, 4.79, 29.83], [-7.23, 4.76, 50.97], [-5.79, 4.76, 49.9], [-7.23, 1.7, 49.57], [-5.79, 2.84, 49.88], [-5.78, 0.57, 49.87], [-7.22, 4.76, 48.53], [-7.22, 1.71, 47.78], [-5.78, 1.7, 46.54], [-7.23, 4.76, 46.66], [-5.79, 5.96, 46.6], [-5.79, 3.55, 46.6], [-7.22, 1.7, 45.38], [-7.22, 4.76, 44.71], [-5.78, 4.76, 43.5], [-7.22, 1.71, 43.5], [-5.78, 2.9, 43.5], [-5.78, 0.51, 43.5], [-7.22, 4.76, 42.28], [-7.22, 1.71, 41.61], [-5.78, 1.71, 40.4], [-7.22, 4.76, 40.4], [-5.78, 5.96, 40.4], [-5.78, 3.56, 40.4], [-7.22, 1.7, 39.18], [-7.22, 4.76, 38.52], [-5.78, 4.76, 37.3], [-7.22, 1.71, 37.3], [-5.78, 2.9, 37.3], [-5.78, 0.51, 37.3], [-7.22, 4.76, 36.09], [-7.22, 1.71, 35.42], [-5.81, 1.71, 34.26], [-7.22, 4.76, 34.19], [-5.79, 5.96, 34.18], [-5.79, 3.56, 34.2], [-7.22, 1.71, 32.96], [-7.22, 4.74, 32.29], [-5.79, 4.76, 31.0], [-7.21, 1.7, 31.05], [-5.74, 2.87, 31.02], [-5.73, 0.54, 31.09], [-7.25, 4.77, 29.86], [-1.47, 4.76, 50.97], [-0.02, 4.76, 49.9], [-1.46, 1.7, 49.57], [-0.02, 2.84, 49.88], [-0.02, 0.57, 49.87], [-1.46, 4.76, 48.53], [-1.46, 1.71, 47.78], [-0.02, 1.7, 46.54], [-1.46, 4.76, 46.66], [-0.02, 5.96, 46.6], [-0.02, 3.55, 46.6], [-1.46, 1.7, 45.38], [-1.46, 4.76, 44.71], [-0.02, 4.76, 43.5], [-1.46, 1.71, 43.5], [-0.02, 2.9, 43.5], [-0.02, 0.51, 43.5], [-1.46, 4.76, 42.28], [-1.46, 1.71, 41.61], [-0.02, 1.71, 40.4], [-1.46, 4.76, 40.4], [-0.02, 5.96, 40.4], [-0.02, 3.56, 40.4], [-1.46, 1.7, 39.18], [-1.46, 4.76, 38.52], [-0.02, 4.76, 37.3], [-1.46, 1.71, 37.3], [-0.02, 2.9, 37.3], [-0.02, 0.51, 37.3], [-1.46, 4.76, 36.09], [-1.46, 1.71, 35.42], [-0.02, 1.71, 34.18], [-1.47, 4.76, 34.19], [-0.02, 5.96, 34.18], [-0.02, 3.56, 34.19], [-1.47, 1.71, 32.96], [-1.47, 4.74, 32.3], [-0.02, 4.73, 31.06], [-1.48, 1.7, 31.04], [-0.02, 2.85, 30.96], [-0.02, 0.53, 30.98], [-1.44, 4.77, 29.86]], "relaxed_positions_A": [[-4.32, 0.48, 7.36], [-2.15, 1.69, 6.63], [-2.16, 3.07, 8.85], [-4.32, 4.6, 9.02], [-4.32, 0.04, 11.18], [-2.16, 1.57, 11.09], [-2.16, 3.06, 13.28], [-4.32, 4.58, 13.28], [-4.32, 0.0, 15.44], [-2.16, 1.53, 15.44], [-2.16, 3.06, 17.6], [-4.32, 4.58, 17.6], [-4.32, 0.0, 19.76], [-2.16, 1.53, 19.76], [-2.16, 3.06, 21.92], [-4.32, 4.58, 21.92], [-4.32, 6.11, 24.07], [-2.2, 1.57, 24.13], [-2.17, 3.1, 26.35], [-4.33, 4.6, 26.24], [-4.33, 0.18, 28.27], [-2.0, 1.49, 28.43], [-8.64, 0.48, 7.36], [-6.48, 1.69, 6.63], [-6.48, 3.07, 8.85], [-8.64, 4.6, 9.02], [-8.64, 0.04, 11.18], [-6.48, 1.57, 11.09], [-6.48, 3.06, 13.28], [0.0, 4.58, 13.28], [0.0, 0.0, 15.44], [-6.48, 1.53, 15.44], [-6.48, 3.06, 17.6], [0.0, 4.58, 17.6], [0.0, 0.0, 19.76], [-6.48, 1.53, 19.76], [-6.48, 3.06, 21.92], [0.0, 4.58, 21.92], [-0.01, 0.11, 24.01], [-6.45, 1.57, 24.13], [-6.5, 3.09, 26.34], [-0.01, 4.53, 26.04], [-0.01, 5.82, 28.28], [-6.66, 1.5, 28.43], [-4.35, 4.76, 50.94], [-2.91, 4.76, 49.87], [-4.34, 1.7, 49.54], [-2.9, 2.84, 49.84], [-2.9, 0.57, 49.83], [-4.34, 4.76, 48.49], [-4.34, 1.7, 47.75], [-2.9, 1.7, 46.5], [-4.35, 4.76, 46.62], [-2.9, 5.96, 46.57], [-2.9, 3.55, 46.56], [-4.34, 1.7, 45.34], [-4.34, 4.76, 44.68], [-2.9, 4.76, 43.46], [-4.34, 1.7, 43.46], [-2.9, 2.9, 43.46], [-2.9, 0.51, 43.46], [-4.34, 4.76, 42.25], [-4.34, 1.7, 41.58], [-2.9, 1.7, 40.36], [-4.34, 4.76, 40.36], [-2.9, 5.96, 40.36], [-2.9, 3.56, 40.36], [-4.34, 1.7, 39.15], [-4.34, 4.76, 38.48], [-2.9, 4.76, 37.27], [-4.34, 1.7, 37.27], [-2.9, 2.9, 37.27], [-2.9, 0.51, 37.27], [-4.34, 4.76, 36.05], [-4.34, 1.7, 35.38], [-2.88, 1.7, 34.21], [-4.34, 4.76, 34.16], [-2.9, 5.95, 34.17], [-2.9, 3.56, 34.18], [-4.34, 1.72, 33.02], [-4.34, 4.74, 32.29], [-2.9, 4.76, 31.04], [-4.34, 1.72, 31.28], [-2.94, 2.88, 31.02], [-2.94, 0.52, 31.07], [-4.34, 4.77, 29.86], [-7.23, 4.76, 50.94], [-5.79, 4.76, 49.87], [-7.23, 1.7, 49.54], [-5.79, 2.84, 49.84], [-5.78, 0.57, 49.83], [-7.22, 4.76, 48.49], [-7.22, 1.7, 47.75], [-5.78, 1.7, 46.5], [-7.23, 4.76, 46.62], [-5.79, 5.96, 46.57], [-5.79, 3.55, 46.56], [-7.22, 1.7, 45.34], [-7.22, 4.76, 44.68], [-5.78, 4.76, 43.46], [-7.22, 1.7, 43.46], [-5.78, 2.9, 43.46], [-5.78, 0.51, 43.46], [-7.22, 4.76, 42.25], [-7.22, 1.7, 41.58], [-5.78, 1.7, 40.36], [-7.22, 4.76, 40.36], [-5.78, 5.96, 40.36], [-5.78, 3.56, 40.36], [-7.22, 1.7, 39.15], [-7.22, 4.76, 38.48], [-5.78, 4.76, 37.27], [-7.22, 1.7, 37.27], [-5.78, 2.9, 37.27], [-5.78, 0.51, 37.27], [-7.22, 4.76, 36.05], [-7.22, 1.7, 35.38], [-5.81, 1.7, 34.21], [-7.23, 4.76, 34.15], [-5.79, 5.95, 34.17], [-5.79, 3.56, 34.18], [-7.23, 1.71, 32.95], [-7.22, 4.74, 32.3], [-5.79, 4.76, 31.04], [-7.2, 1.7, 31.04], [-5.75, 2.88, 31.02], [-5.74, 0.52, 31.07], [-7.24, 4.75, 29.87], [-1.47, 4.76, 50.94], [-0.02, 4.76, 49.87], [-1.46, 1.7, 49.54], [-0.02, 2.84, 49.84], [-0.02, 0.57, 49.83], [-1.46, 4.76, 48.49], [-1.46, 1.7, 47.75], [-0.02, 1.7, 46.5], [-1.46, 4.76, 46.62], [-0.02, 5.96, 46.57], [-0.02, 3.55, 46.56], [-1.46, 1.7, 45.34], [-1.46, 4.76, 44.68], [-0.02, 4.76, 43.46], [-1.46, 1.7, 43.46], [-0.02, 2.9, 43.46], [-0.02, 0.51, 43.46], [-1.46, 4.76, 42.25], [-1.46, 1.7, 41.58], [-0.02, 1.7, 40.36], [-1.46, 4.76, 40.36], [-0.02, 5.96, 40.36], [-0.02, 3.56, 40.36], [-1.46, 1.7, 39.15], [-1.46, 4.76, 38.48], [-0.02, 4.76, 37.27], [-1.46, 1.7, 37.27], [-0.02, 2.9, 37.27], [-0.02, 0.51, 37.27], [-1.46, 4.76, 36.05], [-1.46, 1.7, 35.38], [-0.02, 1.7, 34.15], [-1.46, 4.76, 34.15], [-0.02, 5.96, 34.16], [-0.02, 3.56, 34.17], [-1.46, 1.71, 32.95], [-1.47, 4.74, 32.3], [-0.02, 4.72, 31.07], [-1.48, 1.7, 31.03], [-0.02, 2.86, 30.92], [-0.02, 0.52, 30.93], [-1.45, 4.75, 29.87]], "largest_force_eV_per_A": 0.072}, "notes_on_the_results": {"warnings": ["Alone, the slab of MnO₂ has states deep in its gap, as a face that isn't fully reconstructed does. Its bare levels, the dipole and the work may therefore be far from a real surface's, and so may the line-up where the crystals hardly bond."]}, "run_times": ["structure search with the learned potential PET-MAD and D3 (170 atoms): 375 s on 16 vCPUs (AMD EPYC).", "r²SCAN+rVV10 potentials and edges of a bulk crystal in our DFT code, 2 runs (2 to 6 atoms): 6 to 7 s each on 16 vCPUs (AMD EPYC, Intel Xeon).", "HSE06 band edges of a bulk crystal in our DFT code, 2 runs (2 to 6 atoms): 11 to 12 s each on 16 vCPUs (AMD EPYC, Intel Xeon).", "r²SCAN+rVV10 relaxation of a slab in our DFT code, 3 runs (44 to 170 atoms): 25 to 1,348 s each on 16 vCPUs (AMD EPYC).", "r²SCAN+rVV10 single point of a slab in our DFT code (170 atoms): 462 s on 60 vCPUs (Intel Xeon).", "r²SCAN+rVV10 single point of a slab in our DFT code, 2 runs (44 to 126 atoms): 150 to 275 s each on 16 vCPUs (Intel Xeon)."]}